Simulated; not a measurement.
{"reaction": "BHBr2 + BH3 → BH2Br + BH2Br", "what": "Exchange of ligands in the gas: Br on B changes places with H on the B of BH3.", "about": "One reaction of two uncharged molecules in the gas. The first is a precursor for atomic layer or chemical vapour deposition, a fragment of one or the product of its earlier exchanges, and the other a co-reactant, etchant, by-product or radical that it may meet. Such reactions run where doses overlap, and are only analogues of those on a surface. The reaction was listed by rule, so the same pair may react faster in another way, and its molecules may never have been made. Each is taken as a monomer, though some, such as BH3 and many of Al's, dimerise. Formulas show which atoms are joined, and no multiple bonds.", "method": {"program": "PySCF 2.15.1, in Gaussian basis sets with density fitting. Elements beyond Kr have scalar-relativistic core potentials, and lighter ones no relativity.", "search": "The learned potential OrbMol-v2 searched each molecule's shapes, conformers and spins. It sought the path from random guesses with the bonds half made, and by drawing the free molecules together, and followed each saddle down on both sides. Isomers of one complex are taken to interconvert freely.", "structures": "The lowest few forms of each molecule and the lowest path's saddles were relaxed in ωB97X-D3(BJ), in def2-TZVP with def2-SVP on C and H. So were that path's intermediates, and the reactants' complex and the deepest one where the potential binds them by over 34 kJ/mol, in one whole spin. That functional also gave the harmonic vibrations (by finite differences), the dipoles, the Mayer bond orders and the Hirshfeld charges, whose free atoms are spherical, spin-restricted Hartree–Fock ones.", "energies": "Single points on those structures in def2-TZVPD, with no counterpoise correction. ωB97M-V is the main method, and each molecule has the spin that is lowest in it. Open shells are unrestricted, and so is a singlet saddle, pair's complex or molecule with a partly filled d shell, where ωB97X-D3(BJ) finds that lower. Those states were tested for stability only in that functional, from which the others start. The d⁰ molecules of Cr, Ru and Os were tested too, unless a doubt says otherwise, but are taken as open shells only where all four functionals prefer that by 8 kJ/mol or more, since exact exchange favours it. Other singlet molecules are restricted and untested. r²SCAN has no exact exchange, and usually puts barriers too low. Spin–orbit coupling is left out, but for the levels of free O, OH and halogen atoms, which are from separate first-order PBE0 runs in our DFT code.", "CCSD(T)": "On restricted Hartree–Fock orbitals with a frozen core, in def2-TZVPP, plus MP2's change on going to def2-QZVPP. It isn't extrapolated to a complete basis. Transition metals' outer s and p shells, and the d shells of Ga to Br and In to I, are correlated in these valence bases with no counterpoise correction, which overbinds their saddles and complexes (by up to 26 kJ/mol, or 39%, in a few tests in MP2).", "thermal_terms": "Ideal gases at 1 bar, of rigid rotors with unscaled harmonic vibrations, each in one conformer. The entropy of modes under about 100 cm⁻¹ is damped by Grimme's formula. All the methods share these terms.", "rates": "Transition-state theory from the free reactants over each saddle, with Eckart's tunnelling. That is in series with their meeting, as hard spheres 5 Å across, and with the products' parting, by detailed balance with such a meeting (or for a single product, with its falling apart at kT/h). They're forward rates, in the limit of high pressure, with any complex in a steady state. An error of 10 kJ/mol changes one eightfold at 300 °C. The shared entropies' error can be tenfold too, and isn't in the spread."}, "known_errors": ["Against measurements on small molecules, ωB97M-V missed three of our five marks. Its reaction enthalpies are off by 7 kJ/mol on average (8%) in 27 cases with no transition metal, which passed, and by 20 (24%) in 14 with one, which missed. Its 16 rates of abstraction are off threefold on average, which passed. Its 12 other rates are off twentyfold, and their changes between like cases by 106%, which missed. The worst are its only two of transition metals: Ti(NMe2)4 with NH3 is ten million times too slow, for no known reason, and Fe(CO)4 with H2, which changes spin, 20,000 times too fast. Its 20 activation energies are off by 7 kJ/mol (42%), which missed. In that order CCSD(T), which lacks that Ti case, is off by 6%, 16%, elevenfold, eightfold and 21%. Four more cases have no calculated rate. Nearly all the rates are of silanes and germanes, and none is of Mo, W, Ru, Rh or Ir, nor of an exchange between centres, a silylation, an addition to an oxo or a transfer of O.", "In 47 random cases with a rate, most of them small, a separate search from other random starts gave one over ten times higher in 1 (2%), by 300,000 times, and over ten times lower in 2.", "DFT refines only the potential's lowest saddle for a stage, unless that fails. "], "molecules": {"BHBr2": {"spin": "singlet", "reacting_bonds": ["B–Br 1.89 Å, order 1.34"], "charges_e": ["B +0.12"], "dipole_D": 0.44, "symmetry_number": 2}, "BH3": {"spin": "singlet", "reacting_bonds": ["B–H 1.20 Å, order 0.98"], "charges_e": ["B +0.18"], "dipole_D": 0.0, "symmetry_number": 6}, "BH2Br": {"spin": "singlet", "reacting_bonds": ["B–H 1.19 Å, order 0.98", "B–Br 1.89 Å, order 1.34"], "charges_e": ["B +0.15"], "dipole_D": 0.66, "symmetry_number": 2}}, "reaction_enthalpy_at_298_K_kJ_mol": {"ωB97M-V": -11.9, "PW6B95-D3(BJ)": -13.3, "PBE0-D3(BJ)": -12.6, "r²SCAN-D4": -11.9, "CCSD(T)": -12.3, "range": "1.4 kJ/mol, 11% of their mean size", "signs": "agree"}, "of_which_zero_point_kJ_mol": 3.2, "reaction_entropy_at_298_K_J_mol_K": 12.4, "ωB97M-V_reaction_free_energy_at_1_bar_kJ_mol": {"100 °C": -16.5, "200 °C": -17.7, "300 °C": -18.8, "400 °C": -19.9}, "paths": [{"whole_spin": "singlet", "tries": 64, "path": "The lowest found. A lower one may exist.", "stages": [{"no_barrier": "On the potential the free reactants can fall together into the products' complex with no barrier. ωB97X-D3(BJ) single points at 21 places on that approach, from +0 to -90 kJ/mol over those molecules in their lowest spins, show none over 4 kJ/mol, though one between two of them wouldn't show, and that functional and basis tend to bind more than ωB97M-V does."}], "lowest_complexes_found": [{"what": "the products' complex", "enthalpy_over_the_free_reactants_at_298_K_kJ_mol": {"ωB97M-V": -101.2, "PW6B95-D3(BJ)": -112.4, "PBE0-D3(BJ)": -124.8, "r²SCAN-D4": -117.6, "range": "23.6 kJ/mol, 21% of their mean size", "signs": "agree"}, "entropy_at_298_K_J_mol_K": -154.2, "parting": ["B–Br 3.19 Å, order 0.05", "B–H 2.57 Å, order 0.00"], "forming": ["B–H 1.19 Å, order 1.00", "B–Br 1.93 Å, order 1.23"], "other_bonds_between_the_two": ["B–B 1.76 Å, order 0.39", "B–H 1.32 Å, order 0.48", "H–B 1.32 Å, order 0.48"], "charge_on_the_first_reactants_atoms_e": -0.03}, {"what": "the reactants' complex", "enthalpy_over_the_free_reactants_at_298_K_kJ_mol": {"ωB97M-V": -101.2, "PW6B95-D3(BJ)": -111.6, "PBE0-D3(BJ)": -124.1, "r²SCAN-D4": -118.2, "range": "22.9 kJ/mol, 20% of their mean size", "signs": "agree"}, "entropy_at_298_K_J_mol_K": -156.3, "parting": ["B–Br 1.93 Å, order 1.29", "B–H 1.31 Å, order 0.47"], "forming": ["B–H 1.34 Å, order 0.47", "B–Br 3.20 Å, order 0.03"], "other_bonds_between_the_two": ["B–B 1.76 Å, order 0.46", "H–B 1.31 Å, order 0.47"], "charge_on_the_first_reactants_atoms_e": 0.0}]}], "rates": {"no_saddle": "The methods enter only by the reaction's free energy, so their agreement says nothing of the rate's error.", "°C": [100, 200, 300, 400], "log10_rate_constant_cm3_per_molecule_and_s": {"hard spheres": [-9.2, -9.2, -9.1, -9.1]}, "ωB97M-V_log10_chance_per_collision": [0.0, 0.0, 0.0, 0.0], "ωB97M-V_limited_at_300_°C_by": "the reactants' meeting, so this is only a ceiling, and the need to line up can make the real rate far lower"}, "run_times": ["search over shapes, conformers and spins, with the learned potential OrbMol-v2, 3 runs (4 atoms): 12 to 13 s each on 4 vCPUs (AMD EPYC).", "ωB97X-D3(BJ) relaxations and vibrations, and single points in four functionals, in PySCF, 3 runs (4 atoms): 14 to 90 s each on 4 vCPUs (AMD EPYC).", "search for a reaction's path, with the learned potential OrbMol-v2 (8 atoms): 135 s on 16 vCPUs (AMD EPYC).", "ωB97X-D3(BJ) single points along a path, in PySCF (8 atoms): 123 s on 8 vCPUs (AMD EPYC).", "ωB97X-D3(BJ) relaxation of a complex, its vibrations, and single points in four functionals, in PySCF, 2 runs (8 atoms): 168 to 379 s each on 8 vCPUs (AMD EPYC, Intel Xeon).", "CCSD(T) in a triple-zeta basis, and MP2 in that and a quadruple-zeta one, in PySCF (4 atoms): 49 s on 8 vCPUs (AMD EPYC).", "CCSD(T) in a triple-zeta basis, and MP2 in that and a quadruple-zeta one, in PySCF, 2 runs (4 atoms): 5 to 48 s each on 4 vCPUs (AMD EPYC)."]}